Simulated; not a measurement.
{"formula": "Ni5Sn3", "space_group": "C2/c", "property": "orbital make-up of the electronic states", "method": {"name": "r²SCAN, with Löwdin's projections of the states", "program": "our DFT code", "known_error": "In our tests on 61 crystals, our DFT code and VASP agreed within 0.05 eV on a centre and 1 point on a share nine times in ten, but another choice of orbitals often changes a share by 10 to 60% of itself, and typically moves a centre by 0.1 eV, or by 0.3 for an early metal's d and 0.7 for a metal's p."}, "notes": ["Our DFT code projects the states on free atoms' orbitals, made orthogonal by Löwdin's method, and our own script averages over energy, so counts and shares are approximate.", "A shell's centre is the mean energy of the middle 80% of its filled states, over all its element's atoms, and its marks are the means around their 10% and 90% points. Its count includes its share of the bonds, so a formally empty shell has one too.", "Energies are from the Fermi level, and states are counted down to −12 eV, or −17 for Sn 5s and Sn 5p. A shell may have gaps between its marks, so its centre is a mean and needn't be a level. Weight in a distant band can pull a mark far out, and the centre too.", "Densities of states are of both spins, and are converged to about 5%, except beside narrow peaks and in dips. Those at the Fermi level are averaged over about 0.1 eV, so beside a steep edge they take in its tail.", "The rest of the states lies in shells that aren't named, such as most elements' outer s, or in no orbital, as between the atoms. Most metals' empty p shells aren't projected on, so their neighbours' counts and shares take in part of that weight.", "These states are calculated without spin–orbit coupling, which would split Sn 5p."], "structure": {"cell": {"a": 11.14, "b": 7.124, "c": 6.656, "beta": 119.89}, "sites": [["Ni", "4c", 0.25, 0.25, 0], ["Ni", "8f", 0.0826, 0.2418, 0.1642], ["Ni", "8f", 0.1718, 0.0858, 0.5887], ["Sn", "4e", 0, 0.8942, 0.25], ["Sn", "8f", 0.148, 0.4327, 0.5504]], "relaxed_in": "r²SCAN", "starting_structure": "a guess, made by putting other elements into another crystal's structure, and relaxing or resizing it with learned potentials"}, "values": {"filled_shells": {"Ni 3d": {"electrons_per_atom": 9.0, "centre_eV": -1.92, "lower_mark_eV": -3.5, "upper_mark_eV": -0.8}, "Sn 5s": {"electrons_per_atom": 1.4, "centre_eV": -8.29, "lower_mark_eV": -10.6, "upper_mark_eV": -3.9}, "Sn 5p": {"electrons_per_atom": 2.9, "centre_eV": -4.08, "lower_mark_eV": -7.6, "upper_mark_eV": -1.4}}, "states_at_the_fermi_level_per_eV_per_atom": 0.6, "mean_states_per_eV_per_atom_in_ranges_from_the_fermi_level": {"−1.5 to 0 eV": 1.59, "−0.3 to 0 eV": 0.66, "0 to 0.3 eV": 0.51, "0 to 1.5 eV": 0.34}, "shares_at_the_fermi_level_percent": {"Ni 3d": 71, "Sn 5p": 21, "Sn 5s": 3, "the rest": 5}, "states_at_the_fermi_level_per_eV_per_atom_of_its_element": {"Ni 3d": 0.68, "Sn 5s": 0.047, "Sn 5p": 0.34}}, "ground_state": {"method": "r²SCAN", "program": "our DFT code", "energy_above_hull_meV_per_atom": 21, "magnetic_order": "none"}, "notes_on_the_results": {"notes": ["Within 1.5 eV of the Fermi level the density of states, per eV and atom and averaged over about 0.1 eV, is highest (3.43) at −1.15 eV. It stays above half of that from −1.73 to −0.93 eV, which reaches beyond those 1.5 eV. Within 1.5 eV of the Fermi level it is lowest (0.25) at +1.15 eV."]}, "run_times": {"this_property": ["Our DFT code, r²SCAN single point with density of states (16 atoms, 6×6×6 k-mesh, 12×12×12 k-mesh for the density of states): 2.7 min on 16 vCPUs (Intel Xeon)."]}}